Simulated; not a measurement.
{"material": "P4₂/mnm TiO₂(101) on P-31m SrSb₂O₆(11-20)", "family": "junctions of semiconductors and insulators", "design": {"substrate": "SrSb2O6", "film": "TiO2", "fit": 1}, "method": "One abrupt interface between two stoichiometric slabs in vacuum, at 0 K, with the film strained to the substrate. Indices are on the axes of each space group's standard setting. Each crystal was relaxed beforehand in r²SCAN+rVV10 in VASP. The learned potential PET-MAD ranked its faces and endings, and with D3 chose the arrangement, and but for magnetic metals and some other magnets set the film's thinning and inner displacements and each slab's far face, which DFT holds as they are. r²SCAN+rVV10 in our DFT code (PAW, 480 eV, dipole correction) relaxed up to 6 Å on each side of the interface, and the same atoms of each slab alone, for up to three pairs of endings. The values are those of the pair with the highest work of separation less the cost of its two cuts, which is the potential's less what the bare slabs gain in DFT. Band edges are those of the unstrained bulk crystals in HSE06, plus any spin–orbit shift from r²SCAN in VASP, lined up by the atoms' potentials in each slab's middle, and followed to the interface along any field there.", "check_against_measurements": {"summary": "The valence offsets were compared with published measurements on 103 pairs, whatever face was measured, and the conduction offsets on 40, many of them derived from measured gaps. They were 0.91 and 0.93 eV off (root mean square). Half of the valence offsets were within 0.38 eV, but 19 missed by over 1 eV, and the worst by 3.9 eV. Sorted afterwards, those with a face that is said to be made neutral by a partly filled plane, or with a warning of a field, did no better than predicting no change, and those with a gap of over 6 eV were about 1.2 eV off. The work and the dipole are unchecked. About a fifth of the library was added after this comparison: most of its magnets, ordered alloys and semimetals, every crystal of over 24 atoms, and those with Pr, Nd or a noble gas.", "properties": {"valence offset": {"bar": "missed, with a mean error in a change of 0.92 eV, against a bar of 0.35 and 1.76 for predicting no change", "least_change_taken_as_resolved": "0.95 eV"}, "conduction offset": {"bar": "missed, with a mean error in a change of 0.70 eV, against a bar of 0.35 and 1.42 for predicting no change", "least_change_taken_as_resolved": "0.95 eV"}}}, "warnings": ["Nothing tests how far the two crystals would react in time, or whether this interface could be grown. Other faces, endings or oxygen contents can give very different values."], "caution": "Some of these results are doubtful; see the notes after them.", "substrate": {"formula": "SrSb2O6", "space_group": "P-31m", "lattice_lengths_A": [5.286, 5.286, 5.347], "face": "(11-20)", "cells_in_the_ending": 1, "outer_planes_before_relaxing": "O₂, O at 0.3 Å, SrSb₂ at 1.0 Å, O at 1.6 Å", "on_the_relaxed_bare_face": "each element's outermost atom lies at a depth of 0.0 Å for O, 1.0 Å for Sr and 1.1 Å for Sb", "hse06_gap_eV": 4.86, "r2scan_rvv10_gap_without_spin_orbit_coupling_eV": 3.7, "spin_orbit_coupling_included": true, "bare_ionisation_energy_eV": 8.84, "bare_electron_affinity_eV": 3.98}, "film": {"formula": "TiO2", "space_group": "P4_2/mnm", "lattice_lengths_A": [4.587, 4.587, 2.957], "face": "(101)", "cells_in_the_ending": 1, "outer_planes_before_relaxing": "O₂, Ti₂ at 0.8 Å, O₂ at 1.5 Å, O₂ at 2.5 Å", "on_the_relaxed_bare_face": "each element's outermost atom lies at a depth of 0.0 Å for O and 0.8 Å for Ti", "note": "The lattice lengths are the unstrained crystal's, and the bare levels the strained film's.", "hse06_gap_eV": 3.37, "r2scan_rvv10_gap_without_spin_orbit_coupling_eV": 2.21, "spin_orbit_coupling_included": false, "bare_ionisation_energy_eV": 7.53, "bare_electron_affinity_eV": 4.16}, "fit": "2 cells of TiO₂(101) on 1 of SrSb₂O₆(11-20), with [10-1] along [0001], in 49.0 Å² and 159 atoms; the film is strained by −0.2% and −2.0% in the plane and +1.2% along its normal", "values": {"valence_offset_eV": 2.03, "conduction_offset_eV": 0.55, "work_of_separation_J_per_m2": 1.5, "shortest_distance_across_A": 1.91, "interface_dipole_eV": 0.73, "alignment": "staggered (type II), with the lower conduction edge in SrSb₂O₆ and the higher valence edge in TiO₂"}, "standard_errors": {}, "definitions": {"valence_offset_eV": "The film's valence edge less the substrate's.", "conduction_offset_eV": "The film's conduction edge less the substrate's.", "work_of_separation_J_per_m2": "The energy to part the interface into two relaxed slabs, with the film still strained.", "shortest_distance_across_A": "The shortest distance between an atom of the substrate and one of the film.", "interface_dipole_eV": "How far joining raises the film's levels against the substrate's, from where a common vacuum level puts them."}, "search": ["the learned potential PET-MAD, with D3's dispersion, relaxed 32 placings, and has a work of separation of 1.52 J/m² for this one", "SrSb₂O₆ ends, before relaxing and in one cell of its face, in O₂, O at 0.3 Å, SrSb₂ at 1.0 Å, O at 1.6 Å", "TiO₂ ends, before relaxing and in one cell of its face, in O₂, Ti₂ at 0.8 Å, O₂ at 1.5 Å, O₂ at 2.5 Å"], "other_endings": [], "bonding": "shortest distance across 1.91 Å (Ti–O, the film's atom first); contacts within 1.17 times their covalent radii and 0.7 Å of both atoms' shortest: Ti–O 6.1 per nm² at 1.91–2.29 Å, O–Sb 2.0 per nm² at 1.92 Å, O–Sr 4.1 per nm² at 2.37–3.01 Å", "structure": {"cell_A": [[5.347, 0.0, 0.0], [0.0, 9.156, 0.0], [0.0, 0.0, 51.2]], "symbols": "O O O Sr Sb Sb O O O O O O Sr Sb Sb O O O O O O Sr Sb Sb O O O O O O Sr Sb Sb O O O O O O Sr Sb Sb O O O O O O Sr Sb Sb O O O O O O Sr Sb Sb O O O O O Ti Ti O O O O Ti Ti O O O O Ti Ti O O O O Ti Ti O O O O Ti Ti O O O O Ti Ti O O O O Ti Ti O O O O Ti Ti O O O O Ti Ti O O O O Ti Ti O O O O Ti Ti O O O O Ti Ti O O O O Ti Ti O O O O Ti Ti O O O O Ti Ti O O O O Ti Ti O O", "substrate_atoms": 63, "positions_from_the_learned_potential_A": [[1.59, 1.7, 6.54], [1.59, 7.45, 6.53], [1.15, 4.58, 7.12], [0.12, 9.15, 7.55], [2.3, 6.11, 7.6], [2.3, 3.04, 7.6], [3.58, 4.58, 7.86], [3.7, 7.31, 8.52], [3.7, 1.84, 8.53], [1.46, 6.31, 9.35], [1.46, 2.85, 9.36], [1.57, 9.15, 9.57], [5.22, 4.58, 10.12], [2.68, 1.53, 10.22], [2.68, 7.62, 10.22], [3.81, 9.15, 10.82], [3.79, 2.85, 11.22], [3.79, 6.3, 11.22], [1.57, 1.73, 11.88], [1.57, 7.43, 11.88], [1.57, 4.58, 12.22], [0.0, 9.16, 12.87], [2.67, 6.1, 12.87], [2.67, 3.05, 12.87], [3.78, 4.58, 13.52], [3.78, 7.43, 13.87], [3.78, 1.73, 13.87], [1.57, 6.3, 14.52], [1.57, 2.85, 14.52], [1.57, 9.16, 14.87], [0.0, 4.58, 15.52], [2.67, 1.53, 15.52], [2.67, 7.63, 15.52], [3.78, 9.16, 16.17], [3.78, 2.85, 16.51], [3.78, 6.3, 16.51], [1.57, 1.73, 17.16], [1.57, 7.43, 17.16], [1.57, 4.58, 17.51], [0.0, 9.16, 18.16], [2.67, 6.1, 18.16], [2.67, 3.05, 18.16], [3.78, 4.58, 18.81], [3.83, 7.39, 19.2], [3.79, 1.74, 19.19], [1.57, 6.32, 19.79], [1.57, 2.87, 19.84], [1.61, 0.02, 20.13], [5.31, 4.67, 20.73], [2.67, 1.54, 20.83], [2.7, 7.62, 20.82], [3.77, 0.02, 21.51], [3.78, 2.91, 21.82], [3.68, 6.28, 21.94], [1.57, 1.73, 22.54], [1.45, 7.49, 22.32], [1.54, 4.6, 22.63], [5.3, 8.99, 23.5], [2.38, 6.22, 23.54], [2.64, 3.16, 23.4], [2.92, 4.65, 24.7], [3.57, 7.38, 24.49], [3.65, 2.22, 24.68], [1.68, 7.01, 44.66], [4.36, 6.58, 44.67], [0.46, 5.87, 43.85], [3.14, 7.72, 43.85], [4.76, 8.83, 43.21], [2.09, 0.19, 43.21], [3.25, 7.04, 42.16], [0.58, 6.56, 42.16], [2.15, 5.56, 41.48], [4.83, 8.04, 41.48], [1.0, 8.83, 40.69], [3.67, 0.18, 40.69], [4.82, 7.07, 39.71], [2.15, 6.53, 39.71], [3.68, 5.66, 38.94], [1.01, 7.95, 38.94], [2.54, 8.83, 38.17], [5.22, 0.19, 38.17], [1.04, 7.06, 37.19], [3.71, 6.54, 37.2], [5.25, 5.66, 36.43], [2.58, 7.95, 36.42], [4.11, 8.83, 35.66], [1.44, 0.19, 35.65], [2.61, 7.06, 34.68], [5.28, 6.54, 34.68], [1.47, 5.66, 33.91], [4.15, 7.95, 33.91], [0.34, 8.83, 33.14], [3.01, 0.19, 33.14], [4.18, 7.06, 32.16], [1.5, 6.54, 32.17], [3.04, 5.66, 31.4], [0.37, 7.95, 31.39], [1.93, 8.83, 30.68], [4.58, 0.22, 30.64], [0.39, 7.08, 29.66], [3.1, 6.57, 29.68], [4.63, 5.64, 28.92], [2.0, 7.86, 28.88], [3.41, 8.94, 28.12], [0.81, 0.18, 28.3], [2.01, 7.04, 27.17], [4.6, 6.64, 27.11], [0.68, 5.88, 26.38], [3.47, 8.17, 26.22], [4.93, 0.01, 25.85], [2.14, 0.17, 25.58], [1.68, 2.44, 44.66], [4.36, 2.01, 44.67], [0.46, 1.29, 43.85], [3.14, 3.15, 43.85], [4.76, 4.25, 43.21], [2.09, 4.77, 43.21], [3.25, 2.46, 42.16], [0.58, 1.98, 42.16], [2.15, 0.98, 41.48], [4.83, 3.46, 41.48], [1.0, 4.26, 40.69], [3.67, 4.76, 40.69], [4.82, 2.49, 39.71], [2.15, 1.95, 39.71], [3.68, 1.08, 38.94], [1.01, 3.37, 38.94], [2.54, 4.25, 38.17], [5.22, 4.77, 38.17], [1.04, 2.48, 37.19], [3.71, 1.97, 37.2], [5.25, 1.08, 36.43], [2.58, 3.37, 36.42], [4.11, 4.25, 35.66], [1.44, 4.77, 35.65], [2.61, 2.48, 34.68], [5.28, 1.97, 34.68], [1.47, 1.08, 33.91], [4.15, 3.37, 33.91], [0.34, 4.25, 33.14], [3.01, 4.77, 33.14], [4.18, 2.48, 32.16], [1.5, 1.97, 32.17], [3.04, 1.08, 31.4], [0.37, 3.37, 31.39], [1.91, 4.29, 30.64], [4.58, 4.77, 30.61], [0.42, 2.54, 29.65], [3.07, 2.04, 29.68], [4.52, 1.12, 28.96], [1.92, 3.44, 28.79], [3.49, 4.35, 28.01], [0.83, 4.87, 28.17], [2.01, 2.57, 27.08], [4.74, 2.05, 27.25], [1.01, 0.98, 26.71], [3.89, 3.36, 26.33], [0.01, 4.21, 25.79], [0.89, 6.6, 24.71]], "relaxed_positions_A": [[1.59, 1.7, 6.54], [1.59, 7.45, 6.53], [1.15, 4.58, 7.12], [0.12, 9.15, 7.55], [2.3, 6.11, 7.6], [2.3, 3.04, 7.6], [3.58, 4.58, 7.86], [3.7, 7.31, 8.52], [3.7, 1.84, 8.53], [1.46, 6.31, 9.35], [1.46, 2.85, 9.36], [1.57, 9.15, 9.57], [5.22, 4.58, 10.12], [2.68, 1.53, 10.22], [2.68, 7.62, 10.22], [3.81, 9.15, 10.82], [3.79, 2.85, 11.22], [3.79, 6.3, 11.22], [1.57, 1.73, 11.88], [1.57, 7.43, 11.88], [1.57, 4.58, 12.22], [0.0, 9.16, 12.87], [2.67, 6.1, 12.87], [2.67, 3.05, 12.87], [3.78, 4.58, 13.52], [3.78, 7.43, 13.87], [3.78, 1.73, 13.87], [1.57, 6.3, 14.52], [1.57, 2.85, 14.52], [1.57, 9.16, 14.87], [0.0, 4.58, 15.52], [2.67, 1.53, 15.52], [2.67, 7.63, 15.52], [3.78, 9.16, 16.17], [3.78, 2.85, 16.51], [3.78, 6.3, 16.51], [1.57, 1.73, 17.16], [1.57, 7.43, 17.16], [1.57, 4.58, 17.51], [0.0, 9.16, 18.16], [2.67, 6.1, 18.16], [2.67, 3.05, 18.16], [3.78, 4.58, 18.81], [3.83, 7.39, 19.18], [3.79, 1.75, 19.17], [1.57, 6.33, 19.77], [1.57, 2.86, 19.82], [1.62, 0.02, 20.11], [5.31, 4.68, 20.74], [2.67, 1.54, 20.81], [2.7, 7.62, 20.81], [3.78, 0.02, 21.47], [3.79, 2.91, 21.8], [3.68, 6.29, 21.92], [1.58, 1.72, 22.52], [1.45, 7.48, 22.3], [1.56, 4.58, 22.61], [5.3, 8.96, 23.49], [2.38, 6.21, 23.52], [2.65, 3.14, 23.38], [2.95, 4.64, 24.67], [3.56, 7.37, 24.47], [3.65, 2.2, 24.66], [1.66, 7.02, 44.65], [4.34, 6.58, 44.65], [0.44, 5.87, 43.83], [3.12, 7.72, 43.83], [4.74, 8.83, 43.2], [2.07, 0.19, 43.2], [3.23, 7.04, 42.15], [0.56, 6.56, 42.15], [2.13, 5.56, 41.47], [4.81, 8.04, 41.47], [0.98, 8.84, 40.67], [3.65, 0.18, 40.67], [4.81, 7.07, 39.7], [2.13, 6.53, 39.7], [3.66, 5.66, 38.93], [0.99, 7.95, 38.93], [2.53, 8.83, 38.16], [5.2, 0.19, 38.16], [1.02, 7.06, 37.18], [3.69, 6.54, 37.18], [5.23, 5.66, 36.41], [2.56, 7.95, 36.41], [4.1, 8.83, 35.64], [1.42, 0.19, 35.64], [2.59, 7.06, 34.66], [5.26, 6.54, 34.67], [1.45, 5.66, 33.9], [4.13, 7.95, 33.9], [0.32, 8.83, 33.13], [2.99, 0.19, 33.13], [4.16, 7.06, 32.15], [1.48, 6.54, 32.15], [3.02, 5.66, 31.38], [0.35, 7.95, 31.38], [1.92, 8.82, 30.65], [4.57, 0.22, 30.62], [0.38, 7.09, 29.64], [3.08, 6.56, 29.66], [4.63, 5.67, 28.92], [2.01, 7.89, 28.86], [3.41, 8.95, 28.1], [0.79, 0.19, 28.27], [2.0, 7.05, 27.15], [4.59, 6.64, 27.09], [0.67, 5.88, 26.36], [3.46, 8.18, 26.2], [4.91, 0.01, 25.82], [2.13, 0.17, 25.55], [1.66, 2.44, 44.65], [4.34, 2.01, 44.65], [0.44, 1.29, 43.83], [3.12, 3.15, 43.83], [4.74, 4.25, 43.2], [2.07, 4.77, 43.2], [3.23, 2.46, 42.15], [0.56, 1.98, 42.15], [2.13, 0.98, 41.47], [4.81, 3.46, 41.47], [0.98, 4.26, 40.67], [3.65, 4.76, 40.67], [4.81, 2.49, 39.7], [2.13, 1.95, 39.7], [3.66, 1.08, 38.93], [0.99, 3.37, 38.93], [2.53, 4.25, 38.16], [5.2, 4.77, 38.16], [1.02, 2.48, 37.18], [3.69, 1.97, 37.18], [5.23, 1.08, 36.41], [2.56, 3.37, 36.41], [4.1, 4.25, 35.64], [1.42, 4.77, 35.64], [2.59, 2.48, 34.66], [5.26, 1.97, 34.67], [1.45, 1.08, 33.9], [4.13, 3.37, 33.9], [0.32, 4.25, 33.13], [2.99, 4.77, 33.13], [4.16, 2.48, 32.15], [1.48, 1.97, 32.15], [3.02, 1.08, 31.38], [0.35, 3.37, 31.38], [1.9, 4.29, 30.61], [4.57, 4.78, 30.59], [0.41, 2.53, 29.63], [3.05, 2.03, 29.66], [4.53, 1.15, 28.96], [1.92, 3.47, 28.76], [3.49, 4.35, 27.98], [0.82, 4.87, 28.15], [2.0, 2.57, 27.06], [4.73, 2.05, 27.22], [0.99, 0.99, 26.68], [3.89, 3.36, 26.31], [0.01, 4.21, 25.77], [0.89, 6.59, 24.67]], "largest_force_eV_per_A": 0.028}, "notes_on_the_results": {"warnings": ["The joined cell has rearranged, moving an atom of O in TiO₂ by 2.5 Å, and another search could end elsewhere.", "The crystals have begun to react or mix, and the values include that. These atoms have lost at least half of their shortest bonds to their own crystal, and are bonded to the other: 1 O of TiO₂ (from Ti to Sb)."]}, "run_times": ["structure search with the learned potential PET-MAD and D3 (159 atoms): 480 s on 16 vCPUs (AMD EPYC).", "r²SCAN+rVV10 potentials and edges of a bulk crystal in our DFT code, 2 runs (6 to 9 atoms): 4 to 5 s each on 16 vCPUs (AMD EPYC).", "HSE06 band edges of a bulk crystal in our DFT code, 2 runs (6 to 9 atoms): 6 to 9 s each on 16 vCPUs (AMD EPYC).", "r²SCAN+rVV10 relaxation of a slab in our DFT code, 3 runs (63 to 159 atoms): 68 to 358 s each on 16 vCPUs (AMD EPYC, Intel Xeon).", "r²SCAN+rVV10 single point of a slab in our DFT code, 3 runs (63 to 159 atoms): 29 to 96 s each on 16 vCPUs (AMD EPYC, Intel Xeon)."]}